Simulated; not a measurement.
{"series": "The 180° wall on (21-30), an IDB* with a kink every 2½ cells, whose step moves those kinks, in bulk GaN that is strained across its polar axis", "what_changes": "the biaxial strain", "about": "These values are gathered from the members' own records, and the series may have further members that aren't given here. A pair of members is compared in the methods that have both. The methods disagree on it if two put it in opposite orders, each by more than any stated margin, and it's otherwise too close to tell if one is within that margin. Signs are counted likewise. A percentage is null where the mean size is within the margin. Agreement between methods doesn't show that they're right.", "quantities": [{"quantity": "the wall's energy, in mJ/m²", "methods_and_checks": ["Plane-wave PAW DFT at 0 K in the DFT code. r²SCAN+rVV10, r²SCAN and PBEsol each have their own structures, and the LDA and HSE06 are single points on the first's, scaled to their own lattices. No directly measured wall energy was found to check these against."], "members": [{"member": "−4%", "r²SCAN+rVV10": 488.9, "r²SCAN": 458.4, "PBEsol": 456.2, "LDA": 498.6, "HSE06": 442.7}, {"member": "−3%", "r²SCAN+rVV10": 463.9, "r²SCAN": 435.2, "PBEsol": 433.0, "LDA": 473.0, "HSE06": 420.1}, {"member": "−2%", "r²SCAN+rVV10": 438.9, "r²SCAN": 412.0, "PBEsol": 409.5, "LDA": 447.4, "HSE06": 397.6}, {"member": "−1%", "r²SCAN+rVV10": 414.0, "r²SCAN": 389.0, "PBEsol": 386.2, "LDA": 421.9, "HSE06": 375.7}, {"member": "0%", "r²SCAN+rVV10": 389.9, "r²SCAN": 366.6, "PBEsol": 363.6, "LDA": 396.6, "HSE06": 354.4}, {"member": "+1%", "r²SCAN+rVV10": 366.7, "r²SCAN": 345.3, "PBEsol": 341.5, "LDA": 372.7, "HSE06": 333.9}, {"member": "+2%", "r²SCAN+rVV10": 344.4, "r²SCAN": 324.6, "PBEsol": 320.4, "LDA": 349.4, "HSE06": 313.9}, {"member": "+3%", "r²SCAN+rVV10": 323.2, "r²SCAN": 304.9, "PBEsol": 300.2, "LDA": 327.1, "HSE06": 295.1}, {"member": "+4%", "r²SCAN+rVV10": 303.1, "r²SCAN": 286.2, "PBEsol": 281.0, "LDA": 306.1, "HSE06": 277.4}, {"member": "+5%", "r²SCAN+rVV10": 284.0, "r²SCAN": 268.6, "PBEsol": 262.9, "LDA": 286.1, "HSE06": 260.4}], "agreement": {"margin": 2.0, "all methods": {"on_each_member's_sign": {"agree": 10, "disagree": 0}, "on_each_pair's_order": {"agree": 45, "disagree": 0}}, "r²SCAN against r²SCAN+rVV10": {"on_each_member's_sign": {"agree": 10, "disagree": 0}, "on_each_pair's_order": {"agree": 45, "disagree": 0}, "mean_difference": -22.6, "mean_absolute_difference_as_percent_of_the_mean_size": 5.9, "mean_absolute_difference_in_changes_between_members_as_percent_of_their_mean_size": 7.4}, "PBEsol against r²SCAN+rVV10": {"on_each_member's_sign": {"agree": 10, "disagree": 0}, "on_each_pair's_order": {"agree": 45, "disagree": 0}, "mean_difference": -26.2, "mean_absolute_difference_as_percent_of_the_mean_size": 6.9, "mean_absolute_difference_in_changes_between_members_as_percent_of_their_mean_size": 5.6}, "LDA against r²SCAN+rVV10": {"on_each_member's_sign": {"agree": 10, "disagree": 0}, "on_each_pair's_order": {"agree": 45, "disagree": 0}, "mean_difference": 6.19, "mean_absolute_difference_as_percent_of_the_mean_size": 1.6, "mean_absolute_difference_in_changes_between_members_as_percent_of_their_mean_size": 3.8}, "HSE06 against r²SCAN+rVV10": {"on_each_member's_sign": {"agree": 10, "disagree": 0}, "on_each_pair's_order": {"agree": 45, "disagree": 0}, "mean_difference": -34.6, "mean_absolute_difference_as_percent_of_the_mean_size": 9.1, "mean_absolute_difference_in_changes_between_members_as_percent_of_their_mean_size": 11.2}}}, {"quantity": "the barrier to one step of the whole wall, in mJ/m²", "methods_and_checks": ["Plane-wave PAW DFT at 0 K in the DFT code. r²SCAN+rVV10, r²SCAN and PBEsol each have their own structures, and the LDA and HSE06 are single points on the first's, scaled to their own lattices. These barriers are for a periodic cell, and none has been checked against a measurement. In AlN eight defects' effects on one changed by 100% of their mean size, on average, in a cell of twice the area."], "members": [{"member": "−4%", "r²SCAN+rVV10": 297.4, "r²SCAN": 292.5, "PBEsol": 285.7, "LDA": 305.4, "HSE06": 293.9}, {"member": "−3%", "r²SCAN+rVV10": 270.7, "r²SCAN": 266.7, "PBEsol": 259.9, "LDA": 277.7, "HSE06": 267.9}, {"member": "−2%", "r²SCAN+rVV10": 247.4, "r²SCAN": 244.3, "PBEsol": 237.3, "LDA": 253.4, "HSE06": 245.3}, {"member": "−1%", "r²SCAN+rVV10": 227.1, "r²SCAN": 224.8, "PBEsol": 217.7, "LDA": 232.1, "HSE06": 225.6}, {"member": "0%", "r²SCAN+rVV10": 209.3, "r²SCAN": 207.9, "PBEsol": 200.5, "LDA": 213.5, "HSE06": 208.5}, {"member": "+1%", "r²SCAN+rVV10": 193.8, "r²SCAN": 193.0, "PBEsol": 185.4, "LDA": 197.1, "HSE06": 193.6}, {"member": "+2%", "r²SCAN+rVV10": 180.2, "r²SCAN": 180.1, "PBEsol": 172.2, "LDA": 182.8, "HSE06": 180.6}, {"member": "+3%", "r²SCAN+rVV10": 168.2, "r²SCAN": 168.8, "PBEsol": 160.6, "LDA": 170.1, "HSE06": 169.2}, {"member": "+4%", "r²SCAN+rVV10": 157.6, "r²SCAN": 158.8, "PBEsol": 150.4, "LDA": 158.8, "HSE06": 159.0}, {"member": "+5%", "r²SCAN+rVV10": 148.1, "r²SCAN": 149.9, "PBEsol": 140.9, "LDA": 148.8, "HSE06": 150.2}], "agreement": {"margin": 2.0, "all methods": {"on_each_member's_sign": {"agree": 10, "disagree": 0}, "on_each_pair's_order": {"agree": 45, "disagree": 0}}, "r²SCAN against r²SCAN+rVV10": {"on_each_member's_sign": {"agree": 10, "disagree": 0}, "on_each_pair's_order": {"agree": 45, "disagree": 0}, "mean_difference": -1.3, "mean_absolute_difference_as_percent_of_the_mean_size": 1.0, "mean_absolute_difference_in_changes_between_members_as_percent_of_their_mean_size": 4.6}, "PBEsol against r²SCAN+rVV10": {"on_each_member's_sign": {"agree": 10, "disagree": 0}, "on_each_pair's_order": {"agree": 45, "disagree": 0}, "mean_difference": -8.92, "mean_absolute_difference_as_percent_of_the_mean_size": 4.2, "mean_absolute_difference_in_changes_between_members_as_percent_of_their_mean_size": 3.1}, "LDA against r²SCAN+rVV10": {"on_each_member's_sign": {"agree": 10, "disagree": 0}, "on_each_pair's_order": {"agree": 45, "disagree": 0}, "mean_difference": 3.99, "mean_absolute_difference_as_percent_of_the_mean_size": 1.9, "mean_absolute_difference_in_changes_between_members_as_percent_of_their_mean_size": 5.0}, "HSE06 against r²SCAN+rVV10": {"on_each_member's_sign": {"agree": 10, "disagree": 0}, "on_each_pair's_order": {"agree": 45, "disagree": 0}, "mean_difference": -0.6, "mean_absolute_difference_as_percent_of_the_mean_size": 0.8, "mean_absolute_difference_in_changes_between_members_as_percent_of_their_mean_size": 3.8}}}]}